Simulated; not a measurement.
{"formula": "PbCr3S5", "space_group": "C2/m", "property": "magnetic ground state among collinear orders", "method": {"name": "r²SCAN", "program": "dft", "known_error": "On metals of V to Ni other than oxides and halides in our tests, it told rightly whether a magnet has a net moment or is an antiferromagnet in 82 of 96, made strong magnets' net moments 14% too large on average, and gave moments to 13 of 22 that have no magnetic order. Its competing phases and elements may have used any of our builds. Put on one zero, their energies agreed within 0.13 meV per atom in nine of ten, but about one magnetic run in fifty ended in another state."}, "notes": ["The moments are spins alone, and a site's is that within a sphere whose radius is about 0.4 of its atom's shortest bond.", "A label such as Cr1 counts that element's sites, in the structure's order.", "The values with spin–orbit coupling rest on a further run, with no atom moved and the spins started along c. All the others leave it out.", "The polarisation is averaged over about 0.1 eV.", "Moments that are too large can reverse the polarisation's sign, as they do in iron.", "In our tests r²SCAN made most magnetic metals' net moments too large, a few by over half. A weak moment can be several times too large, and even a large one may not be real.", "Without a U, r²SCAN can turn an insulating sulfide or selenide with moments into a metal, as r²SCAN did GaV₄S₈ in our tests, though most such metals had no gap in HSE06 either.", "r²SCAN's large moments on Cr made several metals' volumes over 5% too large in our tests."], "caution": "Some of these results are doubtful; see the notes after them.", "structure": {"cell": {"a": 19.611, "b": 3.477, "c": 11.964, "beta": 120.97}, "sites": [["Pb", "4i", 0.2607, 0, 0.1658], ["Cr", "2a", 0, 0, 0], ["Cr", "2c", 0, 0, 0.5], ["Cr", "4i", 0.337, 0, 0.6142], ["Cr", "4i", 0.4905, 0, 0.23], ["S", "4i", 0.0769, 0, 0.3935], ["S", "4i", 0.0867, 0, 0.9108], ["S", "4i", 0.2442, 0, 0.3818], ["S", "4i", 0.424, 0, 0.35], ["S", "4i", 0.4202, 0, 0.8511]], "relaxed_in": "r²SCAN", "starting_structure": "a guess, made by putting other elements into another crystal's structure, and relaxing or resizing it with learned potentials"}, "values": {"magnetic_order": "ferrimagnetic", "kind_of_order_is_decided_in_this_method": true, "net_moment_μB_per_formula_unit": 0.2, "magnetisation_T": 0.013, "site_moments_μB": {"Cr1": 2.75, "Cr2": -2.71, "Cr3": 2.79, "Cr4": -2.63, "S3": -0.08, "S4": 0.05, "S5": -0.04}, "spin_polarisation_at_fermi_level_percent": 74, "with_spin_orbit": {"sizes_of_spin_moments_μB": {"Cr": {"from": 2.63, "to": 2.76}}, "net_spin_moment_μB_per_formula_unit": 0.11}, "without_it_on_the_same_k_points": {"sizes_of_spin_moments_μB": {"Cr": {"from": 2.63, "to": 2.77}}, "net_spin_moment_μB_per_formula_unit": 0.12}, "list_of_orders": [{"order": "the ground state's order (spins opposed in all of the Cr3–Cr4 pairs at 3.00 Å, all of the Cr1–Cr4 pairs at 3.40 Å, none of the Cr1–Cr3 pairs at 4.43 Å, all of the Cr2–Cr3 pairs at 4.46 Å and all of the Cr3–Cr4 pairs at 4.60 Å)", "energy_meV_per_magnetic_atom": -4.8}, {"order": "spins opposed in half of the Cr3–Cr4 pairs at 3.00 Å, half of the Cr1–Cr4 pairs at 3.40 Å, none of the Cr1–Cr3 pairs at 4.43 Å, none of the Cr2–Cr3 pairs at 4.46 Å and half of the Cr3–Cr4 pairs at 4.60 Å", "energy_meV_per_magnetic_atom": -0.6}, {"order": "spins opposed in all of the Cr3–Cr4 pairs at 3.00 Å, none of the Cr1–Cr4 pairs at 3.40 Å, all of the Cr1–Cr3 pairs at 4.43 Å, all of the Cr2–Cr3 pairs at 4.46 Å and all of the Cr3–Cr4 pairs at 4.60 Å", "energy_meV_per_magnetic_atom": -0.6}, {"order": "parallel spins", "energy_meV_per_magnetic_atom": 0}]}, "ground_state": {"method": "r²SCAN", "program": "dft", "energy_above_hull_meV_per_atom": 8}, "notes_on_the_results": {"notes": ["By their coarse meshes of k-points, the list's energies can be several meV off.", "Spins are opposed in all of the Cr3–Cr4 pairs at 2.90 Å and in all of the Cr1–Cr4 pairs at 3.34 Å.", "This is the lowest state found from 40 collinear starts. The list's distances and energies, per Cr, are from rougher runs with fewer k-points, on the structure relaxed from parallel spins. With the two compared states relaxed and with the full k-points, this state lies 14.7 meV per Cr below parallel spins. The list leaves out further states, from −0.3 up."]}}